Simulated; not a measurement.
{"material": "P4₂/mnm SnO₂(101) on P-3m1 TiS₂(0001)", "family": "junctions of semiconductors and insulators", "design": {"substrate": "TiS2", "film": "SnO2", "fit": 1}, "method": "One abrupt interface between two stoichiometric slabs in vacuum, at 0 K, with the film strained to the substrate. Indices are on the axes of each space group's standard setting. Each crystal was relaxed beforehand in r²SCAN+rVV10 in VASP. The learned potential PET-MAD ranked its faces and endings, and with D3 chose the arrangement, and but for magnetic metals and some other magnets set the film's thinning and inner displacements and each slab's far face, which DFT holds as they are. r²SCAN+rVV10 in our DFT code (PAW, 480 eV, dipole correction) relaxed up to 6 Å on each side of the interface, and the same atoms of each slab alone, for up to three pairs of endings. The values are those of the pair with the highest work of separation less the cost of its two cuts, which is the potential's less what the bare slabs gain in DFT. Band edges are those of the unstrained bulk crystals in HSE06, plus any spin–orbit shift from r²SCAN in VASP, lined up by the atoms' potentials in each slab's middle, and followed to the interface along any field there.", "check_against_measurements": {"summary": "The valence offsets were compared with published measurements on 103 pairs, whatever face was measured, and the conduction offsets on 40, many of them derived from measured gaps. They were 0.91 and 0.93 eV off (root mean square). Half of the valence offsets were within 0.38 eV, but 19 missed by over 1 eV, and the worst by 3.9 eV. Sorted afterwards, those with a face that is said to be made neutral by a partly filled plane, or with a warning of a field, did no better than predicting no change, and those with a gap of over 6 eV were about 1.2 eV off. The work and the dipole are unchecked. About a fifth of the library was added after this comparison: most of its magnets, ordered alloys and semimetals, every crystal of over 24 atoms, and those with Pr, Nd or a noble gas.", "properties": {"valence offset": {"bar": "missed, with a mean error in a change of 0.92 eV, against a bar of 0.35 and 1.76 for predicting no change", "least_change_taken_as_resolved": "0.95 eV"}, "conduction offset": {"bar": "missed, with a mean error in a change of 0.70 eV, against a bar of 0.35 and 1.42 for predicting no change", "least_change_taken_as_resolved": "0.95 eV"}}}, "warnings": ["Nothing tests how far the two crystals would react in time, or whether this interface could be grown. Other faces, endings or oxygen contents can give very different values."], "substrate": {"formula": "TiS2", "space_group": "P-3m1", "lattice_lengths_A": [3.412, 3.412, 5.724], "face": "(0001)", "cells_in_the_ending": 1, "outer_planes_before_relaxing": "S, Ti at 1.4 Å, S at 2.8 Å", "on_the_relaxed_bare_face": "each element's outermost atom lies at a depth of 0.0 Å for S and 1.4 Å for Ti", "hse06_gap_eV": 0.61, "r2scan_rvv10_gap_without_spin_orbit_coupling_eV": 0.12, "spin_orbit_coupling_included": false, "bare_ionisation_energy_eV": 6.28, "bare_electron_affinity_eV": 5.67}, "film": {"formula": "SnO2", "space_group": "P4_2/mnm", "lattice_lengths_A": [4.752, 4.752, 3.205], "face": "(101)", "cells_in_the_ending": 1, "outer_planes_before_relaxing": "O₂, Sn₂ at 0.8 Å, O₂ at 1.6 Å, O₂ at 2.7 Å", "on_the_relaxed_bare_face": "each element's outermost atom lies at a depth of 0.0 Å for O and 0.9 Å for Sn", "note": "The lattice lengths are the unstrained crystal's, and the bare levels the strained film's.", "hse06_gap_eV": 2.85, "r2scan_rvv10_gap_without_spin_orbit_coupling_eV": 1.75, "spin_orbit_coupling_included": true, "bare_ionisation_energy_eV": 8.71, "bare_electron_affinity_eV": 5.86}, "fit": "3 cells of SnO₂(101) on 8 of TiS₂(0001), with [10-1] along [1-100], in 80.7 Å² and 222 atoms; the film is strained by +3.1% and −4.3% in the plane and +0.7% along its normal", "values": {"valence_offset_eV": -1.88, "conduction_offset_eV": 0.35, "work_of_separation_J_per_m2": 0.4, "shortest_distance_across_A": 2.92, "interface_dipole_eV": 0.55, "alignment": "straddling (type I), with the lower conduction edge in TiS₂ and the higher valence edge in TiS₂"}, "standard_errors": {}, "definitions": {"valence_offset_eV": "The film's valence edge less the substrate's.", "conduction_offset_eV": "The film's conduction edge less the substrate's.", "work_of_separation_J_per_m2": "The energy to part the interface into two relaxed slabs, with the film still strained.", "shortest_distance_across_A": "The shortest distance between an atom of the substrate and one of the film.", "interface_dipole_eV": "How far joining raises the film's levels against the substrate's, from where a common vacuum level puts them."}, "search": ["the learned potential PET-MAD, with D3's dispersion, relaxed 32 placings, and has a work of separation of 0.40 J/m² for this one", "TiS₂ ends, before relaxing and in one cell of its face, in S, Ti at 1.4 Å, S at 2.8 Å", "SnO₂ ends, before relaxing and in one cell of its face, in O₂, Sn₂ at 0.8 Å, O₂ at 1.6 Å, O₂ at 2.7 Å"], "other_endings": [], "bonding": "shortest distance across 2.92 Å (O–S, the film's atom first); contacts within 1.17 times their covalent radii and 0.7 Å of both atoms' shortest: none", "structure": {"cell_A": [[0.0, 5.91, 0.0], [-13.649, 0.0, 0.0], [0.0, 0.0, 53.76]], "symbols": "S Ti S S Ti S S Ti S S Ti S S Ti S S Ti S S Ti S S Ti S S Ti S S Ti S S Ti S S Ti S S Ti S S Ti S S Ti S S Ti S S Ti S S Ti S S Ti S S Ti S S Ti S S Ti S S Ti S S Ti S S Ti S S Ti S S Ti S S Ti S S Ti S S Ti S S Ti S S Ti S O O Sn Sn O O O O Sn Sn O O O O Sn Sn O O O O Sn Sn O O O O Sn Sn O O O O Sn Sn O O O O Sn Sn O O O O Sn Sn O O O O Sn Sn O O O O Sn Sn O O O O Sn Sn O O O O Sn Sn O O O O Sn Sn O O O O Sn Sn O O O O Sn Sn O O O O Sn Sn O O O O Sn Sn O O O O Sn Sn O O O O Sn Sn O O O O Sn Sn O O O O Sn Sn O O", "substrate_atoms": 96, "positions_from_the_learned_potential_A": [[-8.53, 0.98, 6.79], [-10.24, 5.9, 8.2], [-10.24, 1.97, 9.6], [-8.53, 0.98, 12.51], [-10.24, 0.0, 13.92], [-10.24, 1.97, 15.33], [-8.53, 0.98, 18.24], [-10.24, 0.0, 19.64], [-10.24, 1.97, 21.05], [-8.51, 1.01, 23.96], [-10.24, 5.9, 25.34], [-10.26, 1.98, 26.78], [-10.24, 3.93, 6.79], [-11.95, 2.94, 8.2], [-11.94, 4.92, 9.6], [-10.24, 3.94, 12.51], [-11.94, 2.96, 13.92], [-11.94, 4.93, 15.33], [-10.24, 3.94, 18.24], [-11.94, 2.96, 19.64], [-11.94, 4.93, 21.05], [-10.22, 3.94, 23.94], [-11.95, 2.95, 25.33], [-11.94, 4.93, 26.71], [-5.12, 0.98, 6.79], [-6.83, 5.9, 8.2], [-6.83, 1.97, 9.6], [-5.12, 0.98, 12.51], [-6.82, 0.0, 13.92], [-6.82, 1.97, 15.33], [-5.12, 0.98, 18.24], [-6.82, 0.0, 19.64], [-6.82, 1.97, 21.05], [-5.12, 1.0, 23.98], [-6.83, 0.01, 25.38], [-6.81, 2.0, 26.8], [-6.83, 3.93, 6.79], [-8.54, 2.94, 8.2], [-8.53, 4.92, 9.6], [-6.82, 3.94, 12.51], [-8.53, 2.96, 13.92], [-8.53, 4.93, 15.33], [-6.82, 3.94, 18.24], [-8.53, 2.96, 19.64], [-8.53, 4.93, 21.05], [-6.82, 3.96, 23.98], [-8.54, 2.96, 25.38], [-8.55, 4.94, 26.74], [-1.71, 0.98, 6.79], [-3.42, 5.9, 8.2], [-3.41, 1.97, 9.6], [-1.71, 0.98, 12.51], [-3.41, 0.0, 13.92], [-3.41, 1.97, 15.33], [-1.71, 0.98, 18.24], [-3.41, 0.0, 19.64], [-3.41, 1.97, 21.05], [-1.71, 0.99, 23.93], [-3.4, 0.01, 25.37], [-3.39, 1.99, 26.73], [-3.41, 3.93, 6.79], [-5.12, 2.94, 8.2], [-5.12, 4.92, 9.6], [-3.41, 3.94, 12.51], [-5.12, 2.96, 13.92], [-5.12, 4.93, 15.33], [-3.41, 3.94, 18.24], [-5.12, 2.96, 19.64], [-5.12, 4.93, 21.05], [-3.42, 3.97, 23.96], [-5.1, 2.97, 25.38], [-5.12, 4.95, 26.8], [-11.94, 0.98, 6.79], [-0.0, 5.9, 8.2], [-0.0, 1.97, 9.6], [-11.94, 0.98, 12.51], [0.0, 0.0, 13.92], [-0.0, 1.97, 15.33], [-11.94, 0.98, 18.24], [0.0, 0.0, 19.64], [-0.0, 1.97, 21.05], [-11.93, 0.99, 23.91], [-13.64, 5.9, 25.32], [-13.64, 1.97, 26.71], [-0.0, 3.93, 6.79], [-1.71, 2.94, 8.2], [-1.71, 4.92, 9.6], [-13.65, 3.94, 12.51], [-1.71, 2.96, 13.92], [-1.71, 4.93, 15.33], [-13.65, 3.94, 18.24], [-1.71, 2.96, 19.64], [-1.71, 4.93, 21.05], [-0.0, 3.95, 23.91], [-1.69, 2.95, 25.34], [-1.68, 4.94, 26.77], [-1.67, 3.01, 46.97], [-1.13, 0.05, 46.97], [-0.45, 4.32, 46.08], [-2.34, 1.37, 46.08], [-3.42, 5.53, 45.35], [-3.92, 2.57, 45.35], [-1.63, 1.17, 44.18], [-1.16, 4.12, 44.18], [-0.22, 2.43, 43.44], [-2.57, 5.39, 43.44], [-3.43, 3.71, 42.61], [-3.91, 0.76, 42.61], [-1.67, 5.31, 41.57], [-1.12, 2.35, 41.57], [-0.26, 0.63, 40.77], [-2.53, 3.59, 40.76], [-3.39, 1.87, 39.96], [-3.94, 4.82, 39.96], [-1.67, 3.46, 38.89], [-1.12, 0.5, 38.89], [-0.26, 4.69, 38.09], [-2.53, 1.74, 38.09], [-3.39, 0.02, 37.28], [-3.94, 2.97, 37.28], [-1.67, 1.61, 36.22], [-1.12, 4.57, 36.22], [-0.26, 2.85, 35.41], [-2.53, 5.8, 35.41], [-3.39, 4.08, 34.61], [-3.94, 1.13, 34.61], [-1.64, 5.68, 33.56], [-1.14, 2.72, 33.56], [-0.29, 1.04, 32.74], [-2.5, 4.0, 32.74], [-3.43, 2.3, 32.0], [-3.91, 5.25, 31.98], [-1.64, 3.86, 30.83], [-1.13, 0.91, 30.82], [-0.08, 5.06, 30.11], [-2.7, 2.1, 30.12], [-3.38, 0.45, 29.24], [-3.91, 3.41, 29.22], [-6.22, 3.01, 46.97], [-5.68, 0.05, 46.97], [-5.0, 4.32, 46.08], [-6.89, 1.37, 46.08], [-7.97, 5.53, 45.35], [-8.47, 2.57, 45.35], [-6.18, 1.17, 44.18], [-5.71, 4.12, 44.18], [-4.77, 2.43, 43.44], [-7.12, 5.39, 43.44], [-7.97, 3.71, 42.61], [-8.46, 0.76, 42.61], [-6.22, 5.31, 41.57], [-5.67, 2.35, 41.57], [-4.81, 0.63, 40.77], [-7.08, 3.59, 40.76], [-7.94, 1.87, 39.96], [-8.49, 4.82, 39.96], [-6.22, 3.46, 38.89], [-5.67, 0.5, 38.89], [-4.81, 4.69, 38.09], [-7.08, 1.74, 38.09], [-7.94, 0.02, 37.28], [-8.49, 2.97, 37.28], [-6.22, 1.61, 36.22], [-5.67, 4.57, 36.22], [-4.81, 2.85, 35.41], [-7.08, 5.8, 35.41], [-7.94, 4.08, 34.61], [-8.49, 1.13, 34.61], [-6.19, 5.67, 33.56], [-5.7, 2.72, 33.56], [-4.84, 1.03, 32.74], [-7.05, 3.99, 32.74], [-7.97, 2.3, 31.98], [-8.46, 5.25, 32.0], [-6.2, 3.86, 30.81], [-5.69, 0.9, 30.81], [-4.63, 5.06, 30.09], [-7.25, 2.1, 30.09], [-7.97, 0.46, 29.22], [-8.51, 3.41, 29.24], [-10.77, 3.01, 46.97], [-10.22, 0.05, 46.97], [-9.55, 4.32, 46.08], [-11.44, 1.37, 46.08], [-12.52, 5.53, 45.35], [-13.02, 2.57, 45.35], [-10.73, 1.17, 44.18], [-10.26, 4.12, 44.18], [-9.32, 2.43, 43.44], [-11.67, 5.39, 43.44], [-12.52, 3.71, 42.61], [-13.01, 0.76, 42.61], [-10.77, 5.31, 41.57], [-10.22, 2.35, 41.57], [-9.35, 0.63, 40.77], [-11.63, 3.59, 40.76], [-12.49, 1.87, 39.96], [-13.04, 4.82, 39.96], [-10.77, 3.46, 38.89], [-10.22, 0.5, 38.89], [-9.35, 4.69, 38.09], [-11.63, 1.74, 38.09], [-12.49, 0.02, 37.28], [-13.04, 2.97, 37.28], [-10.77, 1.61, 36.22], [-10.22, 4.57, 36.22], [-9.35, 2.85, 35.41], [-11.63, 5.8, 35.41], [-12.49, 4.08, 34.61], [-13.04, 1.13, 34.61], [-10.74, 5.68, 33.56], [-10.24, 2.72, 33.56], [-9.39, 1.04, 32.74], [-11.6, 3.99, 32.74], [-12.53, 2.31, 31.99], [-13.01, 5.26, 31.99], [-10.75, 3.86, 30.82], [-10.25, 0.9, 30.83], [-9.18, 5.05, 30.12], [-11.8, 2.11, 30.1], [-12.5, 0.47, 29.21], [-13.03, 3.42, 29.22]], "relaxed_positions_A": [[-8.53, 0.98, 6.79], [-10.24, 5.9, 8.2], [-10.24, 1.97, 9.6], [-8.53, 0.98, 12.51], [-10.24, 0.0, 13.92], [-10.24, 1.97, 15.33], [-8.53, 0.98, 18.24], [-10.24, 0.0, 19.64], [-10.24, 1.97, 21.05], [-8.51, 1.01, 23.98], [-10.24, 5.91, 25.35], [-10.26, 1.97, 26.79], [-10.24, 3.93, 6.79], [-11.95, 2.94, 8.2], [-11.94, 4.92, 9.6], [-10.24, 3.94, 12.51], [-11.94, 2.96, 13.92], [-11.94, 4.93, 15.33], [-10.24, 3.94, 18.24], [-11.94, 2.96, 19.64], [-11.94, 4.93, 21.05], [-10.22, 3.93, 23.95], [-11.95, 2.95, 25.33], [-11.94, 4.92, 26.72], [-5.12, 0.98, 6.79], [-6.83, 5.9, 8.2], [-6.83, 1.97, 9.6], [-5.12, 0.98, 12.51], [-6.82, 0.0, 13.92], [-6.82, 1.97, 15.33], [-5.12, 0.98, 18.24], [-6.82, 0.0, 19.64], [-6.82, 1.97, 21.05], [-5.12, 1.0, 24.0], [-6.83, 0.01, 25.39], [-6.81, 1.99, 26.82], [-6.83, 3.93, 6.79], [-8.54, 2.94, 8.2], [-8.53, 4.92, 9.6], [-6.82, 3.94, 12.51], [-8.53, 2.96, 13.92], [-8.53, 4.93, 15.33], [-6.82, 3.94, 18.24], [-8.53, 2.96, 19.64], [-8.53, 4.93, 21.05], [-6.81, 3.96, 24.0], [-8.54, 2.96, 25.39], [-8.55, 4.94, 26.74], [-1.71, 0.98, 6.79], [-3.42, 5.9, 8.2], [-3.41, 1.97, 9.6], [-1.71, 0.98, 12.51], [-3.41, 0.0, 13.92], [-3.41, 1.97, 15.33], [-1.71, 0.98, 18.24], [-3.41, 0.0, 19.64], [-3.41, 1.97, 21.05], [-1.72, 0.98, 23.95], [-3.39, 0.01, 25.38], [-3.38, 1.99, 26.74], [-3.41, 3.93, 6.79], [-5.12, 2.94, 8.2], [-5.12, 4.92, 9.6], [-3.41, 3.94, 12.51], [-5.12, 2.96, 13.92], [-5.12, 4.93, 15.33], [-3.41, 3.94, 18.24], [-5.12, 2.96, 19.64], [-5.12, 4.93, 21.05], [-3.42, 3.97, 23.97], [-5.1, 2.96, 25.39], [-5.12, 4.95, 26.82], [-11.94, 0.98, 6.79], [-0.0, 5.9, 8.2], [-0.0, 1.97, 9.6], [-11.94, 0.98, 12.51], [0.0, 0.0, 13.92], [0.0, 1.97, 15.33], [-11.94, 0.98, 18.24], [0.0, 0.0, 19.64], [0.0, 1.97, 21.05], [-11.93, 0.99, 23.92], [-13.63, 5.91, 25.32], [-13.64, 1.97, 26.72], [-0.0, 3.93, 6.79], [-1.71, 2.94, 8.2], [-1.71, 4.92, 9.6], [-13.65, 3.94, 12.51], [-1.71, 2.96, 13.92], [-1.71, 4.93, 15.33], [-13.65, 3.94, 18.24], [-1.71, 2.96, 19.64], [-1.71, 4.93, 21.05], [-0.0, 3.94, 23.92], [-1.69, 2.95, 25.34], [-1.67, 4.93, 26.79], [-1.67, 3.0, 46.97], [-1.13, 0.05, 46.97], [-0.45, 4.32, 46.07], [-2.34, 1.36, 46.07], [-3.42, 5.52, 45.34], [-3.92, 2.56, 45.35], [-1.63, 1.16, 44.18], [-1.16, 4.11, 44.18], [-0.22, 2.43, 43.44], [-2.57, 5.38, 43.44], [-3.42, 3.7, 42.61], [-3.91, 0.75, 42.61], [-1.67, 5.3, 41.56], [-1.12, 2.34, 41.56], [-0.26, 0.62, 40.76], [-2.53, 3.58, 40.76], [-3.39, 1.86, 39.95], [-3.94, 4.81, 39.95], [-1.67, 3.45, 38.89], [-1.12, 0.5, 38.89], [-0.26, 4.69, 38.08], [-2.53, 1.73, 38.08], [-3.39, 0.01, 37.28], [-3.94, 2.97, 37.28], [-1.67, 1.6, 36.21], [-1.12, 4.56, 36.21], [-0.26, 2.84, 35.41], [-2.53, 5.79, 35.41], [-3.39, 4.07, 34.6], [-3.94, 1.12, 34.6], [-1.64, 5.68, 33.55], [-1.14, 2.72, 33.56], [-0.29, 1.04, 32.74], [-2.5, 3.99, 32.73], [-3.42, 2.29, 31.99], [-3.92, 5.25, 31.97], [-1.64, 3.86, 30.83], [-1.13, 0.91, 30.83], [-0.09, 5.07, 30.1], [-2.7, 2.11, 30.12], [-3.37, 0.46, 29.24], [-3.92, 3.41, 29.23], [-6.22, 3.0, 46.97], [-5.67, 0.05, 46.97], [-5.0, 4.32, 46.07], [-6.89, 1.36, 46.07], [-7.97, 5.52, 45.34], [-8.47, 2.56, 45.35], [-6.18, 1.16, 44.18], [-5.71, 4.11, 44.18], [-4.77, 2.43, 43.44], [-7.12, 5.38, 43.44], [-7.97, 3.7, 42.61], [-8.46, 0.75, 42.61], [-6.22, 5.3, 41.56], [-5.67, 2.34, 41.56], [-4.8, 0.62, 40.76], [-7.08, 3.58, 40.76], [-7.94, 1.86, 39.95], [-8.49, 4.81, 39.95], [-6.22, 3.45, 38.89], [-5.67, 0.5, 38.89], [-4.8, 4.69, 38.08], [-7.08, 1.73, 38.08], [-7.94, 0.01, 37.28], [-8.49, 2.97, 37.28], [-6.22, 1.6, 36.21], [-5.67, 4.56, 36.21], [-4.8, 2.84, 35.41], [-7.08, 5.79, 35.41], [-7.94, 4.07, 34.6], [-8.49, 1.12, 34.6], [-6.19, 5.67, 33.55], [-5.69, 2.71, 33.55], [-4.84, 1.03, 32.73], [-7.04, 3.98, 32.73], [-7.97, 2.29, 31.97], [-8.46, 5.25, 31.99], [-6.2, 3.86, 30.81], [-5.68, 0.91, 30.81], [-4.64, 5.06, 30.08], [-7.24, 2.11, 30.08], [-7.97, 0.46, 29.24], [-8.51, 3.41, 29.24], [-10.77, 3.0, 46.97], [-10.22, 0.05, 46.97], [-9.55, 4.32, 46.07], [-11.44, 1.36, 46.07], [-12.52, 5.52, 45.34], [-13.02, 2.56, 45.35], [-10.73, 1.16, 44.18], [-10.26, 4.11, 44.18], [-9.32, 2.43, 43.44], [-11.67, 5.38, 43.44], [-12.52, 3.7, 42.61], [-13.01, 0.75, 42.61], [-10.77, 5.3, 41.56], [-10.21, 2.34, 41.56], [-9.35, 0.62, 40.76], [-11.63, 3.58, 40.76], [-12.49, 1.86, 39.95], [-13.04, 4.81, 39.95], [-10.77, 3.45, 38.89], [-10.21, 0.5, 38.89], [-9.35, 4.69, 38.08], [-11.63, 1.73, 38.08], [-12.49, 0.01, 37.28], [-13.04, 2.97, 37.28], [-10.77, 1.6, 36.21], [-10.21, 4.56, 36.21], [-9.35, 2.84, 35.41], [-11.63, 5.79, 35.41], [-12.49, 4.07, 34.6], [-13.04, 1.12, 34.6], [-10.74, 5.68, 33.56], [-10.24, 2.72, 33.55], [-9.39, 1.04, 32.73], [-11.6, 3.99, 32.74], [-12.52, 2.3, 31.98], [-13.01, 5.26, 31.98], [-10.75, 3.86, 30.83], [-10.25, 0.9, 30.83], [-9.19, 5.06, 30.12], [-11.79, 2.12, 30.1], [-12.5, 0.47, 29.22], [-13.03, 3.43, 29.22]], "largest_force_eV_per_A": 0.059}, "run_times": ["structure search with the learned potential PET-MAD and D3 (222 atoms): 617 s on 16 vCPUs (AMD EPYC).", "r²SCAN+rVV10 potentials and edges of a bulk crystal in our DFT code, 2 runs (3 to 6 atoms): 6 to 9 s each on 16 vCPUs (Intel Xeon).", "HSE06 band edges of a bulk crystal in our DFT code, 2 runs (3 to 6 atoms): 5 to 12 s each on 16 vCPUs (AMD EPYC, Intel Xeon).", "r²SCAN+rVV10 relaxation of a slab in our DFT code, 3 runs (96 to 222 atoms): 98 to 517 s each on 16 vCPUs (AMD EPYC, Intel Xeon).", "r²SCAN+rVV10 single point of a slab in our DFT code, 3 runs (96 to 222 atoms): 25 to 287 s each on 16 vCPUs (AMD EPYC, Intel Xeon)."]}